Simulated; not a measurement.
{"formula": "Sc2PdSi3", "space_group": "P6/mmm", "property": "orbital make-up of the electronic states", "method": {"name": "r²SCAN, with Löwdin's projections of the states", "program": "our DFT code", "known_error": "In our tests on 61 crystals, our DFT code and VASP agreed within 0.05 eV on a centre and 1 point on a share nine times in ten, but another choice of orbitals often changes a share by 10 to 60% of itself, and typically moves a centre by 0.1 eV, or by 0.3 for an early metal's d and 0.7 for a metal's p."}, "notes": ["Our DFT code projects the states on free atoms' orbitals, made orthogonal by Löwdin's method, and our own script averages over energy, so counts and shares are approximate.", "A shell's centre is the mean energy of the middle 80% of its filled states, over all its element's atoms, and its marks are the means around their 10% and 90% points. Its count includes its share of the bonds, so a formally empty shell has one too.", "Energies are from the Fermi level, and states are counted down to −12 eV, or −17 for Sc 3d and Si 3p. A shell may have gaps between its marks, so its centre is a mean and needn't be a level. Weight in a distant band can pull a mark far out, and the centre too.", "Densities of states are of both spins, and are converged to about 5%, except beside narrow peaks and in dips. Those at the Fermi level are averaged over about 0.1 eV, so beside a steep edge they take in its tail.", "The rest of the states lies in shells that aren't named, such as most elements' outer s, or in no orbital, as between the atoms. Most metals' empty p shells aren't projected on, so their neighbours' counts and shares take in part of that weight.", "The d shell of Sc is wide enough to take in part of the neighbours' states, so its weight in the filled states and at the Fermi level can be too high."], "caution": "The crystal's structure or ground state is in some doubt; see the notes after the results.", "structure": {"cell": {"a": 7.99, "c": 3.73}, "sites": [["Sc", "1a", 0, 0, 0], ["Sc", "3f", 0.5, 0, 0], ["Pd", "2d", "1/3", "2/3", 0.5], ["Si", "6m", 0.1657, 0.3314, 0.5]], "relaxed_in": "r²SCAN", "starting_structure": "a guess, made by putting other elements into another crystal's structure, and relaxing or resizing it with learned potentials"}, "values": {"filled_shells": {"Sc 3d": {"electrons_per_atom": 1.9, "centre_eV": -2.34, "lower_mark_eV": -6.7, "upper_mark_eV": -0.3}, "Pd 4d": {"electrons_per_atom": 9.3, "centre_eV": -4.39, "lower_mark_eV": -6.0, "upper_mark_eV": -2.5}, "Si 3p": {"electrons_per_atom": 3.1, "centre_eV": -4.03, "lower_mark_eV": -8.1, "upper_mark_eV": -1.4}}, "states_at_the_fermi_level_per_eV_per_atom": 0.46, "mean_states_per_eV_per_atom_in_ranges_from_the_fermi_level": {"−1.5 to 0 eV": 0.34, "−0.3 to 0 eV": 0.37, "0 to 0.3 eV": 0.45, "0 to 1.5 eV": 0.53}, "shares_at_the_fermi_level_percent": {"Sc 3d": 61, "Si 3p": 19, "Pd 4d": 6, "the rest": 13}, "states_at_the_fermi_level_per_eV_per_atom_of_its_element": {"Sc 3d": 0.84, "Pd 4d": 0.17, "Si 3p": 0.18}}, "ground_state": {"method": "r²SCAN", "program": "our DFT code", "energy_above_hull_meV_per_atom": 46, "magnetic_order": "none"}, "notes_on_the_results": {"notes": ["Within 1.5 eV of the Fermi level the density of states, per eV and atom and averaged over about 0.1 eV, is highest (0.99) at +1.25 eV. Within 1.5 eV of the Fermi level it is lowest (0.21) at −1.05 eV.", "The remaining notes are on the crystal's structure and ground state.", "Learned potentials relaxed some other structures of this formula and put them higher, and DFT didn't calculate them, so one may still be lower."]}, "run_times": {"this_property": ["Our DFT code, r²SCAN single point with density of states (12 atoms, 250 k-points, 1,800-point k-mesh for the density of states): 15 s on 16 vCPUs (AMD EPYC)."]}}